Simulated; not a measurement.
{"material": "C2/c SrAl₄O₇(110) on P4₂/mnm PbO₂(100)", "family": "junctions of semiconductors and insulators", "design": {"substrate": "PbO2", "film": "SrAl4O7", "fit": 1}, "method": "Our DFT code. r²SCAN+rVV10 with PAW at 480 eV and a dipole correction, on two stoichiometric slabs that meet at one interface, in vacuum. A metal's slab is about 12 Å thick, and another's about 18 to 22 Å, or less in the densest crystals. The learned potential PET-MAD, with D3, thins the strained film, relaxes each slab's far face, and searches the placings of a few stored endings. It moves a magnetic metal, and some other magnets, only as a whole, and those thin as a usual metal does. For up to three pairs of endings, DFT then relaxes up to 6 Å on each side of the interface, with the rest of the film rigid, and the same atoms of each slab alone. The values are those of the pair with the highest work of separation less the cost of its two cuts, which is the potential's less what the bare slabs gain in DFT. Band edges are the unstrained bulk crystals' in HSE06, plus spin–orbit shifts from r²SCAN in VASP where an element is as heavy as Cu (in a magnet, only with Se, Br, Te or I). They are lined up by the atoms' potentials in each slab's middle, and followed to the interface along any field there. Where a metal's carriers enter r²SCAN's own bands, they are read just behind the relaxed atoms. The crystals were relaxed once beforehand in VASP's r²SCAN+rVV10, and PET-MAD ranked their faces.", "check_against_measurements": {"summary": "The valence offsets were compared with published measurements on 103 pairs, whatever face was measured, and the conduction offsets on 40, many of them derived from measured gaps. They were 0.91 and 0.93 eV off (root mean square). Half of the valence offsets were within 0.38 eV, but 19 missed by over 1 eV, and the worst by 3.9 eV. Sorted afterwards, those with a face that is said to be made neutral by a partly filled plane, or with a warning of a field, did no better than predicting no change, and those with a gap of over 6 eV were about 1.2 eV off. The work and the dipole are unchecked. About a fifth of the library was added after this comparison: most of its magnets, ordered alloys and semimetals, every crystal of over 24 atoms, and those with Pr, Nd or a noble gas.", "properties": {"valence offset": {"bar": "missed, with a mean error in a change of 0.92 eV, against a bar of 0.35 and 1.76 for predicting no change", "least_change_taken_as_resolved": "0.95 eV"}, "conduction offset": {"bar": "missed, with a mean error in a change of 0.70 eV, against a bar of 0.35 and 1.42 for predicting no change", "least_change_taken_as_resolved": "0.95 eV"}}}, "no_result": "PbO₂ has no gap in HSE06 with spin–orbit coupling.", "run_times": ["r²SCAN+rVV10 potentials and edges of a bulk crystal in our DFT code, 2 runs (6 to 24 atoms): 6 to 19 s each on 16 vCPUs (AMD EPYC, Intel Xeon).", "HSE06 band edges of a bulk crystal in our DFT code, 2 runs (6 to 24 atoms): 9 to 15 s each on 16 vCPUs (AMD EPYC).", "structure search with the learned potential PET-MAD and D3 (279 atoms): 1,186 s on 16 vCPUs (AMD EPYC)."]}